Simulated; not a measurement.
{"material": "P6₃/mmc Cr₂AlC(0001) on Fm-3m Mg₂Ge(111)", "family": "metals on semiconductors and insulators", "design": {"substrate": "Mg2Ge", "film": "Cr2AlC", "fit": 1}, "method": "One abrupt interface between two stoichiometric slabs in vacuum, at 0 K, with the film strained to the substrate. Indices are on the axes of each space group's standard setting. Each crystal was relaxed beforehand in r²SCAN+rVV10 in VASP. The learned potential PET-MAD ranked its faces and endings, and with D3 chose the arrangement, and but for magnetic metals and some other magnets set the film's thinning and inner displacements and each slab's far face, which DFT holds as they are. r²SCAN+rVV10 in our DFT code (PAW, 480 eV, dipole correction) relaxed up to 6 Å on each side of the interface, and the same atoms of each slab alone, for up to three pairs of endings. The values are those of the pair with the highest work of separation less the cost of its two cuts, which is the potential's less what the bare slabs gain in DFT. Band edges are those of the unstrained bulk crystals in HSE06, plus any spin–orbit shift from r²SCAN in VASP, lined up by the atoms' potentials in each slab's middle, and followed to the interface along any field there.", "check_against_measurements": {"summary": "The barriers were compared with published measurements on 249 pairs, whatever face was measured and with a pair's two barriers related by its measured gap, and were 0.45 eV off for electrons and 0.53 for holes (root mean square), with the largest misses on wide gaps. Their differences between two substrates under one metal beat predicting none, though for electrons only narrowly without the gaps of over 5 eV, but those between two metals on one substrate didn't: they were 0.44 eV off against 0.38, though 70% of those measured at 0.2 eV or more had the right sign. The works were compared with those of 62 pairs, mostly from liquid drops on ceramics or glass and then raised by 28% (the median by which the solid metals' calculated surface energies exceed their liquids' measured surface tensions), and were 0.76 J/m² too high on average, most of all on nitrides, SiC and diamond, and their differences were worse than predicting none (1.04 against 0.54 J/m²). The dipole is unchecked. Where two metals' barriers were calculated to differ by 0.65 eV or more, the measured difference was typically a third of that, so a ranking of metals is the calculation's, and may not hold in real contacts. The 25 electron barriers that were calculated at 0.6 eV or less, with 1.5 eV or more for holes, were 0.5 eV too low on average. About a fifth of the library was added after this comparison: most of its magnets, ordered alloys and semimetals, every crystal of over 24 atoms, and those with Pr, Nd or a noble gas. Eleven electron barriers with those metals, seven of them Cr's, were then 0.77 eV off, or 0.43 without Cr on BN, which was 2.2 eV too low. Three more were stopped unfinished.", "properties": {"electron barrier": {"bar": "missed, with an error in a change of substrate of 0.63 eV, against a bar of 0.40 and 1.31 for predicting no change", "least_change_taken_as_resolved": "0.65 eV"}, "hole barrier": {"bar": "missed, with an error in a change of substrate of 0.80 eV, against a bar of 0.40 and 1.71 for predicting no change", "least_change_taken_as_resolved": "0.8 eV"}}, "failed": {"a barrier's change between two metals on one substrate": "an error of 0.44 eV, against a bar of 0.40 and 0.38 for predicting no change", "work of separation": "an error in a change of 1.04 J/m², against a bar of 0.45 and 0.54 for predicting no change"}}, "known_limit": "Against measurements of liquid metals on crystals with a gap, this method's works of separation did worse than predicting no change. They are those of ideal, clean faces, and can be many times the measured ones, above all on diamond, SiC and nitrides. Our DFT code often warns that a k-mesh, which is shifted off Γ, lacks the crystal's symmetry. For 107 bulk crystals with that warning, the HSE06 gaps were within 0.1 eV of VASP's. Its effect on the slabs is untested.", "warnings": ["Cr₂AlC is taken to have no magnetic order, and so has no spin here, whether or not r²SCAN would give it a moment.", "Nothing tests how far the two crystals would react in time, or whether this interface could be grown. Other faces, endings or oxygen contents can give very different values."], "caution": "Some of these results are doubtful; see the notes after them.", "substrate": {"formula": "Mg2Ge", "space_group": "Fm-3m", "lattice_lengths_A": [6.343, 6.343, 6.343], "face": "(111)", "cells_in_the_ending": 1, "outer_planes_before_relaxing": "Mg, Ge at 0.9 Å, Mg at 1.8 Å", "on_the_relaxed_bare_face": "each element's outermost atom lies at a depth of 0.0 Å for Mg and 0.7 Å for Ge", "hse06_gap_eV": 0.42, "r2scan_rvv10_gap_without_spin_orbit_coupling_eV": 0.39, "spin_orbit_coupling_included": true, "bare_ionisation_energy_eV": 3.28, "bare_electron_affinity_eV": 2.86}, "film": {"formula": "Cr2AlC", "space_group": "P6_3/mmc", "lattice_lengths_A": [2.824, 2.824, 12.603], "face": "(0001)", "cells_in_the_ending": 1, "outer_planes_before_relaxing": "Cr, C at 1.1 Å, Cr at 2.1 Å", "on_the_relaxed_bare_face": "each element's outermost atom lies at a depth of 0.0 Å for Cr, 1.0 Å for C and 4.1 Å for Al", "note": "The lattice lengths are the unstrained crystal's, and the bare levels the strained film's.", "bare_work_function_eV": 4.62}, "fit": "7 cells of Cr₂AlC(0001) on 3 of Mg₂Ge(111), with [1-540] along [1-21], in 52.3 Å² and 119 atoms; the film is strained by +4.0% and +4.0% in the plane and −3.2% along its normal", "values": {"electron_barrier_eV": -0.19, "hole_barrier_eV": 0.61, "work_of_separation_J_per_m2": 2.25, "shortest_distance_across_A": 2.52, "interface_dipole_eV": 1.95}, "standard_errors": {"electron_barrier_eV": 0.2, "hole_barrier_eV": 0.2, "interface_dipole_eV": 0.2}, "definitions": {"electron_barrier_eV": "The substrate's conduction edge less the Fermi level.", "hole_barrier_eV": "The Fermi level less the substrate's valence edge.", "work_of_separation_J_per_m2": "The energy to part the interface into two relaxed slabs, with the film still strained.", "shortest_distance_across_A": "The shortest distance between an atom of the substrate and one of the film.", "interface_dipole_eV": "How far joining raises the film's levels against the substrate's, from where a common vacuum level puts them.", "standard_errors": "Rough allowances for tied endings, a field in a slab, charge in r²SCAN's bands or a semimetal's gap on the k-mesh. They aren't statistical, and leave out the method's own error."}, "search": ["the learned potential PET-MAD, with D3's dispersion, relaxed 32 placings of 2 pairs of endings, and has a work of separation of 2.35 J/m² for this one", "Mg₂Ge ends, before relaxing and in one cell of its face, in Mg, Ge at 0.9 Å, Mg at 1.8 Å", "Cr₂AlC ends, before relaxing and in one cell of its face, in Cr, C at 1.1 Å, Cr at 2.1 Å"], "other_endings": ["in the same DFT with Cr₂AlC ending in Al, Cr at 2.1 Å, which ranks 1.21 J/m² behind: electron barrier 0.02 eV, hole barrier 0.40 eV, dipole +1.63 eV and work of separation 1.05 J/m², with a bare work function of 4.51 eV for Cr₂AlC and Al–Mg nearest across (its joined cell's furthest atom, of Mg, moved 0.18 Å; less sure, for charge in r²SCAN's own bands)"], "bonding": "shortest distance across 2.52 Å (Cr–Mg, the film's atom first); contacts within 1.17 times their covalent radii and 0.7 Å of both atoms' shortest: Cr–Mg 17.2 per nm² at 2.52–3.09 Å, Cr–Ge 13.4 per nm² at 2.65–2.74 Å", "structure": {"cell_A": [[0.0, 7.768, 0.0], [-6.727, -3.884, 0.0], [0.0, 0.0, 50.4]], "symbols": "Mg Ge Mg Mg Ge Mg Mg Ge Mg Mg Ge Mg Mg Ge Mg Mg Ge Mg Mg Ge Mg Mg Ge Mg Mg Ge Mg Mg Ge Mg Mg Ge Mg Mg Ge Mg Mg Ge Mg Mg Ge Mg Mg Ge Mg Mg Ge Mg Mg Ge Mg Mg Ge Mg Mg Ge Mg Mg Ge Mg Mg Ge Mg Al Cr C Cr Al Cr C Cr Al Cr C Cr Al Cr C Cr Al Cr C Cr Al Cr C Cr Al Cr C Cr Al Cr C Cr Al Cr C Cr Al Cr C Cr Al Cr C Cr Al Cr C Cr Al Cr C Cr Al Cr C Cr", "substrate_atoms": 63, "positions_from_the_learned_potential_A": [[-4.49, 2.59, 7.45], [-4.49, -0.0, 8.16], [-2.24, 1.3, 9.16], [-4.48, -0.0, 10.95], [-2.24, 1.29, 11.89], [-4.48, 2.59, 12.79], [-2.24, 1.29, 14.63], [-4.48, 2.59, 15.54], [-4.48, 0.0, 16.46], [-4.48, 2.59, 18.29], [-4.48, 0.0, 19.2], [-2.24, 1.29, 20.12], [-4.48, 0.0, 21.95], [-2.24, 1.29, 22.86], [-4.48, 2.59, 23.78], [-2.24, 1.29, 25.61], [-4.52, 2.57, 26.54], [-4.49, 0.0, 27.5], [-4.55, 2.61, 29.23], [-4.49, -0.0, 30.4], [-2.32, 1.44, 30.6], [-0.0, 2.59, 7.45], [-0.0, -0.0, 8.16], [-4.48, -2.59, 9.16], [-6.73, 3.88, 10.95], [-4.48, -2.59, 11.89], [-0.0, 2.59, 12.79], [-4.48, -2.59, 14.63], [0.0, 2.59, 15.54], [0.0, 0.0, 16.46], [0.0, 2.59, 18.29], [0.0, 0.0, 19.2], [-4.48, -2.59, 20.12], [0.0, 0.0, 21.95], [-4.48, -2.59, 22.86], [0.0, 2.59, 23.78], [-4.48, -2.59, 25.61], [-6.7, -1.32, 26.53], [-0.0, 0.0, 27.5], [-6.71, -1.36, 29.23], [-0.0, 7.76, 30.57], [-4.32, 5.16, 30.6], [-2.24, -1.29, 7.45], [-2.24, 3.88, 8.16], [-6.73, 1.3, 9.16], [-2.24, 3.88, 10.95], [-6.73, 1.29, 11.89], [-2.24, 6.47, 12.79], [-0.0, 5.18, 14.63], [-2.24, -1.29, 15.54], [-2.24, 3.88, 16.46], [-2.24, -1.29, 18.29], [-2.24, 3.88, 19.2], [-0.0, 5.18, 20.12], [-2.24, 3.88, 21.95], [0.0, 5.18, 22.86], [-2.24, -1.29, 23.78], [0.0, 5.18, 25.61], [-2.24, -1.26, 26.53], [-2.24, 3.88, 27.31], [-2.2, -1.25, 29.23], [-2.25, 3.88, 29.88], [-0.1, 5.04, 30.6], [-0.64, 4.43, 42.95], [-2.24, 3.87, 40.84], [-1.92, 5.54, 39.83], [-0.64, 4.43, 38.79], [-2.24, 3.87, 36.72], [-0.68, 4.42, 34.63], [-1.96, 5.54, 33.55], [-2.24, 3.88, 32.49], [-2.56, 2.21, 42.95], [-4.17, 1.65, 40.84], [-3.85, 3.32, 39.83], [-2.56, 2.21, 38.79], [-4.14, 1.65, 36.75], [-2.55, 2.25, 34.63], [-3.82, 3.3, 33.55], [-4.21, 1.58, 32.62], [-6.41, -2.23, 42.95], [-1.28, 1.1, 40.84], [-0.96, 2.76, 39.83], [-6.41, -2.23, 38.79], [-1.3, 1.12, 36.74], [-6.4, -2.13, 34.72], [-0.95, 2.8, 33.54], [-1.14, 1.01, 32.8], [-4.49, -0.01, 42.95], [-6.09, -0.57, 40.84], [-5.77, 1.1, 39.83], [-4.49, -0.01, 38.79], [-6.1, -0.53, 36.75], [-4.48, -0.0, 34.68], [-5.8, 1.1, 33.65], [-6.0, -0.56, 32.62], [-1.6, -0.56, 42.95], [-3.2, -1.12, 40.84], [-2.88, 0.54, 39.83], [-1.6, -0.57, 38.79], [-3.23, -1.14, 36.75], [-1.69, -0.6, 34.72], [-2.88, 0.58, 33.64], [-3.25, -1.04, 32.62], [-5.45, 2.77, 42.95], [-0.32, 6.09, 40.84], [-0.0, 7.76, 39.83], [-5.45, 2.76, 38.79], [-0.33, 6.07, 36.74], [-5.37, 2.71, 34.72], [-0.0, 7.76, 33.98], [-0.31, 6.27, 32.8], [-3.53, 4.99, 42.95], [-5.13, 4.43, 40.84], [-4.81, -1.68, 39.83], [-3.52, 4.98, 38.79], [-5.1, 4.43, 36.74], [-3.49, 4.96, 34.63], [-4.79, -1.69, 33.64], [-5.28, 4.36, 32.8]], "relaxed_positions_A": [[-4.49, 2.59, 7.45], [-4.49, -0.0, 8.16], [-2.24, 1.3, 9.16], [-4.48, -0.0, 10.95], [-2.24, 1.29, 11.89], [-4.48, 2.59, 12.79], [-2.24, 1.29, 14.63], [-4.48, 2.59, 15.54], [-4.48, 0.0, 16.46], [-4.48, 2.59, 18.29], [-4.48, 0.0, 19.2], [-2.24, 1.29, 20.12], [-4.48, 0.0, 21.95], [-2.24, 1.29, 22.86], [-4.48, 2.59, 23.78], [-2.24, 1.29, 25.61], [-4.51, 2.57, 26.53], [-4.48, -0.0, 27.53], [-4.57, 2.63, 29.26], [-4.49, -0.0, 30.51], [-2.34, 1.47, 30.68], [-0.0, 2.59, 7.45], [-0.0, -0.0, 8.16], [-4.48, -2.59, 9.16], [-6.73, 3.88, 10.95], [-4.48, -2.59, 11.89], [0.0, 2.59, 12.79], [-4.48, -2.59, 14.63], [0.0, 2.59, 15.54], [0.0, 0.0, 16.46], [0.0, 2.59, 18.29], [0.0, 0.0, 19.2], [-4.48, -2.59, 20.12], [0.0, 0.0, 21.95], [-4.48, -2.59, 22.86], [0.0, 2.59, 23.78], [-4.48, -2.59, 25.61], [-6.7, -1.31, 26.53], [0.0, -0.0, 27.44], [-6.72, -1.39, 29.26], [-0.0, 7.77, 30.71], [-4.28, 5.18, 30.68], [-2.24, -1.29, 7.45], [-2.24, 3.88, 8.16], [-6.73, 1.3, 9.16], [-2.24, 3.88, 10.95], [-6.73, 1.29, 11.89], [-2.24, 6.47, 12.79], [0.0, 5.18, 14.63], [-2.24, -1.29, 15.54], [-2.24, 3.88, 16.46], [-2.24, -1.29, 18.29], [-2.24, 3.88, 19.2], [0.0, 5.18, 20.12], [-2.24, 3.88, 21.95], [0.0, 5.18, 22.86], [-2.24, -1.29, 23.78], [0.0, 5.18, 25.61], [-2.24, -1.26, 26.53], [-2.24, 3.88, 27.33], [-2.17, -1.24, 29.26], [-2.24, 3.88, 29.9], [-0.1, 5.0, 30.68], [-0.64, 4.44, 43.02], [-2.24, 3.88, 40.91], [-1.92, 5.54, 39.9], [-0.64, 4.43, 38.86], [-2.24, 3.88, 36.8], [-0.67, 4.42, 34.71], [-1.95, 5.55, 33.64], [-2.24, 3.88, 32.6], [-2.56, 2.22, 43.02], [-4.17, 1.66, 40.91], [-3.85, 3.33, 39.9], [-2.56, 2.22, 38.86], [-4.12, 1.65, 36.83], [-2.56, 2.25, 34.71], [-3.84, 3.31, 33.65], [-4.22, 1.6, 32.72], [-6.41, -2.22, 43.02], [-1.28, 1.11, 40.91], [-0.96, 2.77, 39.9], [-6.41, -2.22, 38.86], [-1.3, 1.13, 36.82], [-6.39, -2.16, 34.83], [-0.95, 2.79, 33.65], [-1.17, 1.03, 32.86], [-4.49, 0.0, 43.02], [-6.09, -0.56, 40.91], [-5.77, 1.11, 39.9], [-4.49, -0.0, 38.86], [-6.1, -0.51, 36.83], [-4.49, -0.0, 34.79], [-5.79, 1.09, 33.74], [-6.01, -0.57, 32.72], [-1.6, -0.55, 43.02], [-3.2, -1.11, 40.91], [-2.88, 0.55, 39.9], [-1.6, -0.56, 38.86], [-3.23, -1.15, 36.83], [-1.67, -0.58, 34.83], [-2.88, 0.58, 33.74], [-3.23, -1.04, 32.72], [-5.45, 2.78, 43.02], [-0.32, 6.1, 40.91], [-0.0, 7.76, 39.9], [-5.45, 2.77, 38.86], [-0.33, 6.07, 36.82], [-5.4, 2.72, 34.83], [0.0, 7.76, 34.0], [-0.31, 6.24, 32.86], [-3.53, 5.0, 43.02], [-5.13, 4.43, 40.91], [-4.81, -1.67, 39.9], [-3.52, 4.99, 38.86], [-5.1, 4.44, 36.82], [-3.49, 4.97, 34.71], [-4.78, -1.68, 33.74], [-5.25, 4.37, 32.86]], "largest_force_eV_per_A": 0.03}, "notes_on_the_results": {"warnings": ["The Fermi level has reached r²SCAN's own conduction band, whose carriers hold it back, so the barriers are less sure. The edges are read just behind the relaxed atoms.", "A negative barrier's size isn't reliable, since the edges were corrected after the charge had settled, and the k-mesh misses the band's extremum. It means that there is little or no barrier, and that the other is about the gap."]}, "run_times": ["structure search with the learned potential PET-MAD and D3 (119 atoms): 117 s on 16 vCPUs (AMD EPYC).", "r²SCAN+rVV10 potentials and edges of a bulk crystal in our DFT code (3 atoms): 4 s on 16 vCPUs (AMD EPYC).", "HSE06 band edges of a bulk crystal in our DFT code (3 atoms): 9 s on 16 vCPUs (AMD EPYC).", "r²SCAN+rVV10 relaxation of a slab in our DFT code, 5 runs (56 to 119 atoms): 71 to 801 s each on 16 vCPUs (Intel Xeon).", "r²SCAN+rVV10 single point of a slab in our DFT code, 5 runs (56 to 119 atoms): 43 to 1,014 s each on 16 vCPUs (AMD EPYC, Intel Xeon)."]}